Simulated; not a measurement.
{"formula": "YAgS2", "space_group": "Pnma", "property": "elastic stiffness", "method": {"name": "r²SCAN, from the stresses under strains of about 1% with the atoms relaxed, at 0 K", "program": "dft", "known_error": "In our tests of r²SCAN on semiconductors and insulators without moments, the bulk modulus was typically 6% from the measured one (167 crystals), and the shear modulus 4%, mostly too high (57)."}, "notes": ["The constants are the independent ones, in Voigt's notation, with x along a and y in the plane of a and b.", "The first three moduli are a polycrystal's, as Hill's means of Reuss's and Voigt's bounds, and they give the sound speeds and the Debye temperature. The hydrostatic bulk modulus is a single crystal's, in the limit of zero pressure. The minimum conductivity is Cahill's estimate of what vibrations alone would carry in the same solid fully disordered, at high temperature, and isn't the crystal's.", "An elastically stable crystal can still have unstable vibrations.", "The remaining notes are on the crystal's structure and ground state.", "r²SCAN puts Cu's and Ag's filled d levels too high, so such a compound's gap is typically 0.6 to 1.1 eV too narrow, and can close."], "structure": {"cell": {"a": 13.459, "b": 4.059, "c": 6.684}, "sites": [["Ag", "4c", 0.0718, 0.25, 0.0792], ["Y", "4c", 0.363, 0.25, 0.0108], ["S", "4c", 0.0369, 0.25, 0.713], ["S", "4c", 0.2205, 0.25, 0.301]], "relaxed_in": "r²SCAN", "starting_structure": "a guess, made by putting other elements into another crystal's structure, and relaxing or resizing it with learned potentials"}, "values": {"bulk_modulus_GPa": 60.6, "shear_modulus_GPa": 25.4, "young_modulus_GPa": 66.9, "poisson_ratio": 0.32, "elastically_stable": true, "elastic_constants_GPa": {"C11": 88.2, "C12": 42.8, "C13": 44.4, "C22": 104, "C23": 42.3, "C33": 95.4, "C44": 19.1, "C55": 32.2, "C66": 25.4}, "density_g_per_cm3": 4.75, "hydrostatic_bulk_modulus_GPa": 60.5, "bulk_modulus_bounds_GPa": [60.5, 60.7], "shear_modulus_bounds_GPa": [25.0, 25.9], "universal_anisotropy_index": 0.17, "bulk_over_shear_modulus": 2.38, "young_moduli_along_x_y_z_GPa": [61.2, 76.9, 67.8], "linear_compressibilities_along_x_y_z_per_TPa": [6.25, 4.86, 5.42], "longitudinal_sound_speed_km_per_s": 4.46, "transverse_sound_speed_km_per_s": 2.32, "mean_sound_speed_km_per_s": 2.59, "debye_temperature_K": 272, "minimum_lattice_thermal_conductivity_W_per_m_K": 0.63}, "ground_state": {"method": "r²SCAN", "program": "dft", "energy_above_hull_meV_per_atom": 0, "magnetic_order": "none"}, "run_times": {"this_property": ["r²SCAN relaxation in a fixed cell for the elastic constants, 7 runs (16 atoms, 60 k-points): from 10 s to 21 s (both of those: 5 steps) on 16 vCPUs, summing to 1.9 min."]}}